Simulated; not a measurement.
{"material": "Fm-3m Pb(100) on P2₁3 RuGe(100)", "family": "metals on semiconductors and insulators", "design": {"substrate": "RuGe", "film": "Pb", "fit": 1}, "method": "One abrupt interface between two stoichiometric slabs in vacuum, at 0 K, with the film strained to the substrate. Indices are on the axes of each space group's standard setting. Each crystal was relaxed beforehand in r²SCAN+rVV10 in VASP. The learned potential PET-MAD ranked its faces and endings, and with D3 chose the arrangement, and but for magnetic metals and some other magnets set the film's thinning and inner displacements and each slab's far face, which DFT holds as they are. r²SCAN+rVV10 in our DFT code (PAW, 480 eV, dipole correction) relaxed up to 6 Å on each side of the interface, and the same atoms of each slab alone, for up to three pairs of endings. The values are those of the pair with the highest work of separation less the cost of its two cuts, which is the potential's less what the bare slabs gain in DFT. Band edges are those of the unstrained bulk crystals in HSE06, plus any spin–orbit shift from r²SCAN in VASP, lined up by the atoms' potentials in each slab's middle, and followed to the interface along any field there.", "check_against_measurements": {"summary": "The barriers were compared with published measurements on 249 pairs, whatever face was measured and with a pair's two barriers related by its measured gap, and were 0.45 eV off for electrons and 0.53 for holes (root mean square), with the largest misses on wide gaps. Their differences between two substrates under one metal beat predicting none, though for electrons only narrowly without the gaps of over 5 eV, but those between two metals on one substrate didn't: they were 0.44 eV off against 0.38, though 70% of those measured at 0.2 eV or more had the right sign. The works were compared with those of 62 pairs, mostly from liquid drops on ceramics or glass and then raised by 28% (the median by which the solid metals' calculated surface energies exceed their liquids' measured surface tensions), and were 0.76 J/m² too high on average, most of all on nitrides, SiC and diamond, and their differences were worse than predicting none (1.04 against 0.54 J/m²). The dipole is unchecked. Where two metals' barriers were calculated to differ by 0.65 eV or more, the measured difference was typically a third of that, so a ranking of metals is the calculation's, and may not hold in real contacts. The 25 electron barriers that were calculated at 0.6 eV or less, with 1.5 eV or more for holes, were 0.5 eV too low on average. About a fifth of the library was added after this comparison: most of its magnets, ordered alloys and semimetals, every crystal of over 24 atoms, and those with Pr, Nd or a noble gas. Eleven electron barriers with those metals, seven of them Cr's, were then 0.77 eV off, or 0.43 without Cr on BN, which was 2.2 eV too low. Three more were stopped unfinished.", "properties": {"electron barrier": {"bar": "missed, with an error in a change of substrate of 0.63 eV, against a bar of 0.40 and 1.31 for predicting no change", "least_change_taken_as_resolved": "0.65 eV"}, "hole barrier": {"bar": "missed, with an error in a change of substrate of 0.80 eV, against a bar of 0.40 and 1.71 for predicting no change", "least_change_taken_as_resolved": "0.8 eV"}}, "failed": {"a barrier's change between two metals on one substrate": "an error of 0.44 eV, against a bar of 0.40 and 0.38 for predicting no change", "work of separation": "an error in a change of 1.04 J/m², against a bar of 0.45 and 0.54 for predicting no change"}}, "known_limit": "Against measurements of liquid metals on crystals with a gap, this method's works of separation did worse than predicting no change. They are those of ideal, clean faces, and can be many times the measured ones, above all on diamond, SiC and nitrides.", "warnings": ["Nothing tests how far the two crystals would react in time, or whether this interface could be grown. Other faces, endings or oxygen contents can give very different values."], "caution": "Some of these results are doubtful; see the notes after them.", "substrate": {"formula": "RuGe", "space_group": "P2_13", "lattice_lengths_A": [4.843, 4.843, 4.843], "face": "(100)", "cells_in_the_ending": 1, "outer_planes_before_relaxing": "RuGe, RuGe at 1.1 Å, RuGe at 2.5 Å", "on_the_relaxed_bare_face": "each element's outermost atom lies at a depth of 0.0 Å for Ge and 0.1 Å for Ru", "hse06_gap_eV": 0.55, "r2scan_rvv10_gap_without_spin_orbit_coupling_eV": 0.19, "spin_orbit_coupling_included": true, "bare_ionisation_energy_eV": 4.9, "bare_electron_affinity_eV": 4.35}, "film": {"formula": "Pb", "space_group": "Fm-3m", "lattice_lengths_A": [4.963, 4.963, 4.963], "face": "(100)", "cells_in_the_ending": 1, "outer_planes_before_relaxing": "Pb, Pb at 2.5 Å", "note": "The lattice lengths are the unstrained crystal's, and the bare levels the strained film's.", "bare_work_function_eV": 3.76}, "fit": "2 cells of Pb(100) on 1 of RuGe(100), with [010] along [010], in 23.5 Å² and 50 atoms; the film is strained by −2.4% and −2.4% in the plane and +4.4% along its normal", "values": {"electron_barrier_eV": 0.35, "hole_barrier_eV": 0.2, "work_of_separation_J_per_m2": 1.95, "shortest_distance_across_A": 2.74, "interface_dipole_eV": -0.94}, "standard_errors": {"electron_barrier_eV": 0.2, "hole_barrier_eV": 0.2, "interface_dipole_eV": 0.2}, "definitions": {"electron_barrier_eV": "The substrate's conduction edge less the Fermi level.", "hole_barrier_eV": "The Fermi level less the substrate's valence edge.", "work_of_separation_J_per_m2": "The energy to part the interface into two relaxed slabs, with the film still strained.", "shortest_distance_across_A": "The shortest distance between an atom of the substrate and one of the film.", "interface_dipole_eV": "How far joining raises the film's levels against the substrate's, from where a common vacuum level puts them.", "standard_errors": "Rough allowances for tied endings, a field in a slab, charge in r²SCAN's bands or a semimetal's gap on the k-mesh. They aren't statistical, and leave out the method's own error."}, "search": ["the learned potential PET-MAD, with D3's dispersion, relaxed 32 placings, and has a work of separation of 2.00 J/m² for this one", "RuGe ends, before relaxing and in one cell of its face, in RuGe, RuGe at 1.1 Å, RuGe at 2.5 Å"], "other_endings": [], "bonding": "shortest distance across 2.74 Å (Pb–Ru, the film's atom first); contacts within 1.17 times their covalent radii and 0.7 Å of both atoms' shortest: Pb–Ru 12.8 per nm² at 2.74–2.95 Å, Pb–Ge 4.3 per nm² at 3.10 Å", "structure": {"cell_A": [[4.843, 0.0, 0.0], [0.0, 4.843, 0.0], [0.0, 0.0, 50.4]], "symbols": "Ru Ge Ge Ru Ru Ge Ge Ru Ru Ge Ge Ru Ru Ge Ge Ru Ru Ge Ge Ru Ru Ge Ge Ru Ru Ge Ge Ru Ru Ge Ge Ru Ru Ge Ge Ru Ru Ge Ge Ru Pb Pb Pb Pb Pb Pb Pb Pb Pb Pb", "substrate_atoms": 40, "positions_from_the_learned_potential_A": [[1.58, 0.74, 7.66], [0.85, 3.15, 7.56], [3.99, 0.75, 8.29], [3.17, 3.1, 8.55], [0.63, 4.19, 9.87], [1.65, 1.68, 9.95], [3.21, 4.06, 10.82], [4.23, 1.8, 10.98], [1.81, 0.63, 12.21], [0.79, 3.21, 12.39], [4.05, 0.79, 13.23], [3.04, 3.04, 13.4], [0.62, 4.22, 14.64], [1.63, 1.63, 14.81], [3.21, 4.05, 15.65], [4.22, 1.8, 15.82], [1.8, 0.62, 17.06], [0.79, 3.21, 17.23], [4.05, 0.79, 18.07], [3.04, 3.04, 18.24], [0.62, 4.22, 19.48], [1.63, 1.63, 19.66], [3.21, 4.05, 20.49], [4.22, 1.8, 20.66], [1.8, 0.62, 21.91], [0.79, 3.21, 22.08], [4.05, 0.79, 22.91], [3.04, 3.04, 23.09], [0.62, 4.22, 24.33], [1.63, 1.63, 24.5], [3.21, 4.06, 25.34], [4.22, 1.8, 25.51], [1.8, 0.61, 26.75], [0.78, 3.2, 26.91], [4.08, 0.79, 27.77], [3.03, 3.06, 27.88], [0.71, 4.22, 29.17], [1.61, 1.68, 29.45], [3.19, 4.23, 30.08], [4.06, 1.84, 30.28], [0.95, 3.56, 42.84], [0.95, 1.15, 40.36], [0.95, 3.57, 37.67], [0.97, 1.17, 35.15], [0.86, 3.51, 32.03], [3.37, 1.14, 42.84], [3.37, 3.57, 40.36], [3.37, 1.15, 37.67], [3.41, 3.59, 35.16], [3.38, 1.17, 32.83]], "relaxed_positions_A": [[1.58, 0.74, 7.66], [0.85, 3.15, 7.56], [3.99, 0.75, 8.29], [3.17, 3.1, 8.55], [0.63, 4.19, 9.87], [1.65, 1.68, 9.95], [3.21, 4.06, 10.82], [4.23, 1.8, 10.98], [1.81, 0.63, 12.21], [0.79, 3.21, 12.39], [4.05, 0.79, 13.23], [3.04, 3.04, 13.4], [0.62, 4.22, 14.64], [1.63, 1.63, 14.81], [3.21, 4.05, 15.65], [4.22, 1.8, 15.82], [1.8, 0.62, 17.06], [0.79, 3.21, 17.23], [4.05, 0.79, 18.07], [3.04, 3.04, 18.24], [0.62, 4.22, 19.48], [1.63, 1.63, 19.66], [3.21, 4.05, 20.49], [4.22, 1.8, 20.66], [1.8, 0.62, 21.91], [0.79, 3.21, 22.08], [4.05, 0.79, 22.91], [3.04, 3.04, 23.09], [0.62, 4.22, 24.33], [1.63, 1.63, 24.5], [3.21, 4.05, 25.34], [4.22, 1.8, 25.5], [1.8, 0.62, 26.74], [0.79, 3.2, 26.91], [4.06, 0.8, 27.77], [3.03, 3.05, 27.88], [0.69, 4.23, 29.15], [1.64, 1.66, 29.47], [3.18, 4.21, 30.1], [4.1, 1.85, 30.29], [0.9, 3.63, 42.8], [0.9, 1.21, 40.32], [0.9, 3.63, 37.64], [0.91, 1.29, 35.15], [0.84, 3.53, 32.01], [3.32, 1.21, 42.8], [3.32, 3.63, 40.32], [3.32, 1.21, 37.64], [3.49, 3.63, 35.12], [3.29, 1.17, 32.81]], "largest_force_eV_per_A": 0.035}, "notes_on_the_results": {"warnings": ["Alone, the slab of RuGe has states deep in its gap, as a face that isn't fully reconstructed does. Its bare levels, the dipole and the work may therefore be far from a real surface's, and so may the line-up where the crystals hardly bond.", "The Fermi level has reached r²SCAN's own valence band, whose carriers hold it back, so the barriers are less sure. The edges are read just behind the relaxed atoms."]}, "run_times": ["structure search with the learned potential PET-MAD and D3 (50 atoms): 129 s on 16 vCPUs (AMD EPYC).", "r²SCAN+rVV10 potentials and edges of a bulk crystal in our DFT code (8 atoms): 8 s on 16 vCPUs (AMD EPYC).", "HSE06 band edges of a bulk crystal in our DFT code (8 atoms): 30 s on 16 vCPUs (Intel Xeon).", "r²SCAN+rVV10 relaxation of a slab in our DFT code, 3 runs (10 to 50 atoms): 32 to 143 s each on 16 vCPUs (Intel Xeon).", "r²SCAN+rVV10 single point of a slab in our DFT code, 3 runs (10 to 50 atoms): 17 to 171 s each on 16 vCPUs (Intel Xeon)."]}